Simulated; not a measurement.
{"formula": "GdSbO4", "space_group": "P2_1/c", "property": "magnetic ground state among collinear orders", "method": {"name": "r²SCAN", "program": "dft", "known_error": "On compounds whose moments are Gd's in our tests, it told rightly whether a magnet has a net moment or is an antiferromagnet in 74 of 88, and gave a net moment to 14 of the 68 antiferromagnets. Its competing phases and elements may have used any of our builds. Put on one zero, their energies agreed within 0.13 meV per atom in nine of ten, but about one magnetic run in fifty ended in another state."}, "notes": ["The moments are spins alone, and a site's is that within a sphere whose radius is about 0.4 of its atom's shortest bond.", "The values with spin–orbit coupling rest on a further run, with no atom moved and the spins started along c. All the others leave it out.", "The gap in r²SCAN is typically 20 to 30% too narrow, by our tests."], "caution": "Some of these results are doubtful; see the notes after them.", "structure": {"cell": {"a": 7.632, "b": 5.408, "c": 7.549, "beta": 99.39}, "sites": [["Gd", "4e", 0.1466, 0.2252, 0.3937], ["Sb", "4e", 0.3372, 0.7314, 0.1957], ["O", "4e", 0.117, 0.5236, 0.1743], ["O", "4e", 0.176, 0.0046, 0.1239], ["O", "4e", 0.3311, 0.6286, 0.9417], ["O", "4e", 0.4363, 0.0912, 0.8034]], "relaxed_in": "r²SCAN", "starting_structure": "a guess, made by putting other elements into another crystal's structure, and relaxing or resizing it with learned potentials"}, "values": {"magnetic_order": "antiferromagnetic", "kind_of_order_is_decided_in_this_method": true, "net_moment_μB_per_formula_unit": 0.0, "site_moments_μB": {"Gd": [6.85, -6.85]}, "with_spin_orbit": {"sizes_of_spin_moments_μB": {"Gd": 6.82}}, "without_it_on_the_same_k_points": {"sizes_of_spin_moments_μB": {"Gd": 6.85}}, "list_of_orders": [{"order": "the ground state's order (spins opposed in all of the Gd–Gd pairs at 3.78 Å, all at 3.83 Å and all at 5.90 Å)", "energy_meV_per_magnetic_atom": -1.3}, {"order": "spins opposed in all of the Gd–Gd pairs at 3.78 Å, all at 3.83 Å and none at 5.90 Å", "energy_meV_per_magnetic_atom": -1.3}, {"order": "spins opposed in all of the Gd–Gd pairs at 3.78 Å, none at 3.83 Å and none at 5.90 Å", "energy_meV_per_magnetic_atom": -1.2}, {"order": "spins opposed in all of the Gd–Gd pairs at 3.78 Å, none at 3.83 Å and all at 5.90 Å", "energy_meV_per_magnetic_atom": -1.2}, {"order": "parallel spins", "energy_meV_per_magnetic_atom": 0}]}, "ground_state": {"method": "r²SCAN", "program": "dft", "energy_above_hull_meV_per_atom": 0}, "notes_on_the_results": {"notes": ["By their coarse meshes of k-points, the list's energies can be several meV off.", "Spins are opposed in all of the Gd–Gd pairs at 3.78 Å and in all at 3.83 Å. The spins form alternating (1 0 −1) layers, 2.9 Å apart.", "This is the lowest state found from 13 collinear starts. The list's distances and energies, per Gd, are from rougher runs with fewer k-points, on the structure relaxed from parallel spins. With the full k-points, and relaxed only where that promised a gain, this state lies 1.3 meV per Gd below parallel spins. Relaxing this order promised next to no gain, so its structure is the one to which the parallel start relaxed. The list leaves out further states, from −0.9 up."]}}